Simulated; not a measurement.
{"material": "C2/m CuAl(10-1) on R-3c AlF₃(0001)", "family": "metals on semiconductors and insulators", "design": {"substrate": "AlF3", "film": "CuAl", "fit": 1}, "method": "One abrupt interface between two stoichiometric slabs in vacuum, at 0 K, with the film strained to the substrate. Indices are on the axes of each space group's standard setting. Each crystal was relaxed beforehand in r²SCAN+rVV10 in VASP. The learned potential PET-MAD ranked its faces and endings, and with D3 chose the arrangement, and but for magnetic metals and some other magnets set the film's thinning and inner displacements and each slab's far face, which DFT holds as they are. r²SCAN+rVV10 in our DFT code (PAW, 480 eV, dipole correction) relaxed up to 6 Å on each side of the interface, and the same atoms of each slab alone, for up to three pairs of endings. The values are those of the pair with the highest work of separation less the cost of its two cuts, which is the potential's less what the bare slabs gain in DFT. Band edges are those of the unstrained bulk crystals in HSE06, plus any spin–orbit shift from r²SCAN in VASP, lined up by the atoms' potentials in each slab's middle, and followed to the interface along any field there.", "check_against_measurements": {"summary": "The barriers were compared with published measurements on 249 pairs, whatever face was measured and with a pair's two barriers related by its measured gap, and were 0.45 eV off for electrons and 0.53 for holes (root mean square), with the largest misses on wide gaps. Their differences between two substrates under one metal beat predicting none, though for electrons only narrowly without the gaps of over 5 eV, but those between two metals on one substrate didn't: they were 0.44 eV off against 0.38, though 70% of those measured at 0.2 eV or more had the right sign. The works were compared with those of 62 pairs, mostly from liquid drops on ceramics or glass and then raised by 28% (the median by which the solid metals' calculated surface energies exceed their liquids' measured surface tensions), and were 0.76 J/m² too high on average, most of all on nitrides, SiC and diamond, and their differences were worse than predicting none (1.04 against 0.54 J/m²). The dipole is unchecked. Where two metals' barriers were calculated to differ by 0.65 eV or more, the measured difference was typically a third of that, so a ranking of metals is the calculation's, and may not hold in real contacts. The 25 electron barriers that were calculated at 0.6 eV or less, with 1.5 eV or more for holes, were 0.5 eV too low on average. About a fifth of the library was added after this comparison: most of its magnets, ordered alloys and semimetals, every crystal of over 24 atoms, and those with Pr, Nd or a noble gas. Eleven electron barriers with those metals, seven of them Cr's, were then 0.77 eV off, or 0.43 without Cr on BN, which was 2.2 eV too low. Three more were stopped unfinished.", "properties": {"electron barrier": {"bar": "missed, with an error in a change of substrate of 0.63 eV, against a bar of 0.40 and 1.31 for predicting no change", "least_change_taken_as_resolved": "0.65 eV"}, "hole barrier": {"bar": "missed, with an error in a change of substrate of 0.80 eV, against a bar of 0.40 and 1.71 for predicting no change", "least_change_taken_as_resolved": "0.8 eV"}}, "failed": {"a barrier's change between two metals on one substrate": "an error of 0.44 eV, against a bar of 0.40 and 0.38 for predicting no change", "work of separation": "an error in a change of 1.04 J/m², against a bar of 0.45 and 0.54 for predicting no change"}}, "known_limit": "Against measurements of liquid metals on crystals with a gap, this method's works of separation did worse than predicting no change. They are those of ideal, clean faces, and can be many times the measured ones, above all on diamond, SiC and nitrides. Our DFT code often warns that a k-mesh, which is shifted off Γ, lacks the crystal's symmetry. For 107 bulk crystals with that warning, the HSE06 gaps were within 0.1 eV of VASP's. Its effect on the slabs is untested.", "warnings": ["Nothing tests how far the two crystals would react in time, or whether this interface could be grown. Other faces, endings or oxygen contents can give very different values."], "caution": "Some of these results are doubtful; see the notes after them.", "substrate": {"formula": "AlF3", "space_group": "R-3c", "lattice_lengths_A": [4.795, 4.795, 12.48], "face": "(0001)", "cells_in_the_ending": 2, "outer_planes_before_relaxing": "F₃, Al₂ at 1.0 Å, F₆ at 2.1 Å", "on_the_relaxed_bare_face": "each element's outermost atom lies at a depth of 0.0 Å for F and 1.4 Å for Al", "hse06_gap_eV": 10.75, "r2scan_rvv10_gap_without_spin_orbit_coupling_eV": 9.22, "spin_orbit_coupling_included": false, "bare_ionisation_energy_eV": 14.47, "bare_electron_affinity_eV": 3.72}, "film": {"formula": "CuAl", "space_group": "C2/m", "lattice_lengths_A": [11.932, 4.062, 6.834], "face": "(10-1)", "cells_in_the_ending": 1, "outer_planes_before_relaxing": "CuAl, Al at 0.5 Å, Cu₃Al at 1.3 Å, Al at 2.1 Å", "on_the_relaxed_bare_face": "each element's outermost atom lies at a depth of 0.0 Å for Al and 0.3 Å for Cu", "note": "The lattice lengths are the unstrained crystal's, and the bare levels the strained film's.", "bare_work_function_eV": 4.54}, "fit": "2 cells of CuAl(10-1) on 4 of AlF₃(0001), with [010] along [1-100], in 79.7 Å² and 224 atoms; the film is strained by +2.2% and −2.1% in the plane and +0.2% along its normal", "values": {"electron_barrier_eV": 3.36, "hole_barrier_eV": 7.38, "work_of_separation_J_per_m2": 0.95, "shortest_distance_across_A": 1.79, "interface_dipole_eV": -2.54}, "standard_errors": {"work_of_separation_J_per_m2": 0.02, "electron_barrier_eV": 0.03, "hole_barrier_eV": 0.03, "interface_dipole_eV": 0.05, "shortest_distance_across_A": 0.02}, "definitions": {"electron_barrier_eV": "The substrate's conduction edge less the Fermi level.", "hole_barrier_eV": "The Fermi level less the substrate's valence edge.", "work_of_separation_J_per_m2": "The energy to part the interface into two relaxed slabs, with the film still strained.", "shortest_distance_across_A": "The shortest distance between an atom of the substrate and one of the film.", "interface_dipole_eV": "How far joining raises the film's levels against the substrate's, from where a common vacuum level puts them.", "standard_errors": "Rough allowances for tied endings, a field in a slab, charge in r²SCAN's bands or a semimetal's gap on the k-mesh. They aren't statistical, and leave out the method's own error."}, "search": ["the learned potential PET-MAD, with D3's dispersion, relaxed 96 placings of 6 pairs of endings, and has a work of separation of 1.00 J/m² for this one", "AlF₃(0001) is made neutral by a partly filled outer plane, and ends, before relaxing and in 2 cells of its face, in F₃, Al₂ at 1.0 Å, F₆ at 2.1 Å", "CuAl ends, before relaxing and in one cell of its face, in CuAl, Al at 0.5 Å, Cu₃Al at 1.3 Å, Al at 2.1 Å"], "other_endings": ["in the same DFT with CuAl ending in Al, CuAl at 0.9 Å, Al at 1.3 Å, Cu₃Al at 2.1 Å, which ranks 0.07 J/m² behind: electron barrier 3.29 eV, hole barrier 7.45 eV, dipole −2.64 eV and work of separation 0.91 J/m², with a bare work function of 4.38 eV for CuAl and Al–F nearest across (its joined cell's furthest atom, of F, moved 1.67 Å; less sure, for a rearranged joined cell and a rearranged bare slab)", "in the same DFT with AlF₃ ending in F, Al at 1.0 Å, F₅ at 2.1 Å and CuAl ending in Al, CuAl at 0.9 Å, Al at 1.3 Å, Cu₃Al at 2.1 Å, which ranks 0.19 J/m² behind: electron barrier 2.99 eV, hole barrier 7.76 eV, dipole −1.40 eV and work of separation 0.73 J/m², with a bare ionisation energy of 13.53 eV for AlF₃, a bare work function of 4.38 eV for CuAl and Al–F nearest across (its joined cell's furthest atom, of F, moved 2.39 Å; less sure, for a rearranged joined cell and a rearranged bare slab)", "another pair of endings ties with the first, in this ranking or in the potential's alone, so its values could have come first"], "bonding": "shortest distance across 1.79 Å (Al–F, the film's atom first); contacts within 1.17 times their covalent radii and 0.7 Å of both atoms' shortest: Al–F 5.0 per nm² at 1.79–1.88 Å, Cu–F 1.3 per nm² at 1.99 Å, Cu–Al 1.3 per nm² at 2.36 Å, Al–Al 1.3 per nm² at 2.65 Å", "structure": {"cell_A": [[-7.193, -4.153, 0.0], [4.795, -8.305, 0.0], [0.0, 0.0, 48.0]], "symbols": "F F F Al Al F F F F F F Al Al F F F F F F Al Al F F F F F F Al Al F F F F F F Al Al F F F F F F Al Al F F F F F F Al Al F F F F F F Al Al F F F F F F Al Al F F F F F F Al Al F F F F F F Al Al F F F F F F Al Al F F F F F F Al Al F F F F F F Al Al F F F F F F Al Al F F F F F F Al Al F F F F F F Al Al F F F F F F Al Al F F F Al Cu Al Cu Cu Al Cu Al Cu Al Al Cu Al Cu Cu Al Cu Al Cu Al Al Cu Al Cu Cu Al Cu Al Cu Al Al Cu Al Cu Cu Al Cu Al Cu Al Al Cu Al Cu Cu Al Cu Al Cu Al Al Cu Al Cu Cu Al Cu Al Cu Al Al Cu Al Cu Cu Al Cu Al Cu Al Al Cu Al Cu Cu Al Cu Al Cu Al", "substrate_atoms": 144, "positions_from_the_learned_potential_A": [[-4.76, -2.75, 7.39], [-1.06, -4.08, 7.99], [0.32, -1.86, 7.6], [0.02, -11.04, 9.0], [-0.17, -2.9, 8.78], [-1.51, -2.47, 9.89], [0.56, -4.13, 9.92], [-1.46, -5.79, 9.95], [-3.9, -6.66, 9.81], [-4.33, -4.22, 9.8], [0.88, -1.7, 9.98], [2.44, -9.65, 10.96], [-4.87, -5.57, 10.93], [-0.95, -4.41, 12.0], [-2.9, -2.76, 11.97], [-0.93, -1.12, 12.01], [-5.74, -4.39, 11.98], [-5.27, -6.93, 12.01], [-3.38, -5.26, 11.94], [-2.41, -4.15, 13.02], [-7.18, -4.15, 13.05], [0.96, -3.88, 14.08], [0.48, -1.38, 14.08], [-1.44, -3.04, 14.08], [-3.84, -3.88, 14.08], [-1.91, -5.54, 14.08], [-3.84, -7.19, 14.08], [0.0, -2.77, 15.12], [-4.8, -2.77, 15.12], [-0.96, -1.66, 16.16], [-0.48, -4.15, 16.16], [1.44, -2.5, 16.16], [-3.35, -5.81, 16.16], [-5.28, -4.15, 16.16], [-3.35, -2.5, 16.16], [-2.4, -1.38, 17.2], [-4.8, -5.54, 17.2], [-6.24, -5.26, 18.24], [-4.31, -6.92, 18.24], [0.96, -4.43, 18.24], [-1.44, -5.26, 18.24], [-1.91, -2.77, 18.24], [-3.84, -4.43, 18.24], [0.0, -0.0, 19.28], [-2.4, -4.15, 19.28], [1.44, -3.04, 20.32], [-0.48, -1.38, 20.32], [-5.75, -3.88, 20.32], [-3.35, -3.04, 20.32], [-2.88, -5.54, 20.32], [-0.96, -3.88, 20.32], [0.01, -2.77, 21.32], [-0.01, -11.08, 21.34], [-3.84, -6.58, 22.51], [-4.4, -4.13, 22.52], [0.9, -1.68, 22.49], [-1.42, -2.55, 22.4], [0.58, -4.17, 22.35], [-1.45, -5.75, 22.36], [-4.91, -5.51, 23.57], [-2.37, -1.4, 23.36], [-5.9, -4.48, 24.72], [-5.31, -6.93, 24.7], [-3.48, -5.26, 24.72], [-0.88, -4.34, 24.34], [-2.93, -2.8, 24.39], [-1.03, -1.19, 24.59], [2.34, -4.3, 25.52], [-2.29, -4.16, 25.32], [-1.62, -5.41, 26.47], [0.67, -4.26, 26.38], [-2.34, -3.15, 26.72], [-2.36, -6.9, 7.39], [1.33, -8.23, 7.99], [2.72, -6.01, 7.6], [-2.38, -6.89, 9.0], [2.22, -7.05, 8.78], [0.88, -6.62, 9.89], [2.95, -8.28, 9.92], [0.94, -9.94, 9.95], [-1.5, -10.81, 9.81], [-1.94, -8.37, 9.8], [3.28, -5.86, 9.98], [0.04, -5.49, 10.96], [-2.48, -9.72, 10.93], [1.45, -8.56, 12.0], [-0.5, -6.91, 11.97], [1.46, -5.27, 12.01], [-3.34, -8.54, 11.98], [-2.88, -11.08, 12.01], [-0.98, -9.41, 11.94], [-0.01, -8.3, 13.02], [-4.79, -8.31, 13.05], [3.35, -8.03, 14.08], [2.88, -5.54, 14.08], [0.96, -7.19, 14.08], [-1.44, -8.03, 14.08], [0.48, -9.69, 14.08], [-1.44, -11.35, 14.08], [2.4, -6.92, 15.12], [-2.4, -6.92, 15.12], [1.44, -5.81, 16.16], [1.91, -8.31, 16.16], [3.84, -6.65, 16.16], [-0.96, -9.96, 16.16], [-2.88, -8.31, 16.16], [-0.96, -6.65, 16.16], [-0.0, -5.54, 17.2], [-2.4, -9.69, 17.2], [-3.84, -9.42, 18.24], [-1.91, -11.07, 18.24], [3.35, -8.58, 18.24], [0.96, -9.42, 18.24], [0.48, -6.92, 18.24], [-1.44, -8.58, 18.24], [2.4, -4.15, 19.28], [-0.0, -8.31, 19.28], [3.84, -7.19, 20.32], [1.91, -5.54, 20.32], [-3.35, -8.03, 20.32], [-0.96, -7.19, 20.32], [-0.48, -9.69, 20.32], [1.44, -8.03, 20.32], [2.42, -6.93, 21.32], [-2.42, -6.9, 21.34], [-1.42, -10.75, 22.44], [-1.91, -8.26, 22.41], [3.34, -5.8, 22.39], [0.95, -6.71, 22.34], [2.98, -8.32, 22.37], [0.98, -9.96, 22.35], [-2.42, -9.64, 23.42], [0.04, -5.55, 23.31], [-3.39, -8.51, 24.46], [-2.9, -11.0, 24.5], [-1.06, -9.3, 24.6], [1.42, -8.51, 24.24], [-0.55, -6.89, 24.38], [1.5, -5.43, 24.42], [4.39, -8.17, 25.67], [0.14, -8.23, 25.35], [0.51, -9.45, 26.48], [2.75, -7.87, 26.21], [0.26, -6.98, 26.64], [-2.77, -6.85, 40.61], [-4.04, -4.64, 40.36], [-0.51, -10.76, 39.89], [-2.89, -2.48, 39.51], [0.69, -8.67, 39.29], [-1.71, -4.52, 39.65], [-0.55, -6.53, 39.26], [1.86, -6.56, 38.65], [0.58, -4.34, 38.21], [-0.65, -2.21, 37.98], [1.44, -9.97, 37.27], [0.13, -7.71, 37.05], [-1.17, -5.45, 36.8], [1.29, -5.57, 36.1], [0.06, -3.44, 35.93], [2.46, -7.59, 36.03], [-1.17, -1.3, 35.77], [-2.32, -3.47, 35.16], [1.18, -9.53, 34.87], [-0.09, -7.31, 34.66], [0.81, -4.75, 33.88], [-4.06, -4.6, 33.67], [-0.56, -10.67, 33.38], [-2.9, -2.45, 32.78], [0.65, -8.62, 32.59], [-1.74, -4.47, 32.54], [-0.57, -6.51, 32.4], [1.87, -6.63, 31.72], [0.57, -4.31, 31.53], [-0.69, -2.09, 31.28], [1.4, -9.87, 30.59], [0.14, -7.73, 30.09], [-1.17, -5.51, 30.01], [1.31, -5.54, 29.46], [0.02, -3.43, 29.24], [2.51, -7.48, 28.88], [-1.16, -1.26, 29.09], [-2.36, -3.37, 28.59], [1.16, -9.47, 28.35], [-0.09, -5.43, 27.48], [0.83, -4.77, 40.61], [-0.44, -2.56, 40.36], [3.09, -8.68, 39.89], [-6.49, -4.55, 39.51], [-2.91, -10.75, 39.29], [-5.31, -6.6, 39.65], [-4.15, -8.61, 39.26], [-1.73, -8.63, 38.65], [-3.01, -6.42, 38.21], [-4.25, -4.28, 37.98], [-2.16, -12.05, 37.27], [-3.47, -9.79, 37.05], [-4.77, -7.53, 36.8], [-2.3, -7.64, 36.1], [-3.53, -5.52, 35.93], [-1.13, -9.67, 36.03], [-4.77, -3.38, 35.77], [-5.91, -5.54, 35.16], [-2.42, -11.61, 34.87], [-3.69, -9.39, 34.66], [-2.79, -6.82, 33.88], [-0.46, -2.53, 33.67], [3.04, -8.59, 33.38], [-6.51, -4.52, 32.76], [-2.95, -10.69, 32.58], [-5.34, -6.54, 32.54], [-4.17, -8.57, 32.41], [-1.69, -8.68, 31.7], [-3.04, -6.41, 31.52], [-4.32, -4.18, 31.31], [-2.21, -11.94, 30.51], [-3.49, -9.79, 30.25], [-4.75, -7.54, 29.9], [-2.35, -7.61, 29.38], [-3.57, -5.46, 29.26], [-1.23, -9.64, 28.99], [-4.76, -3.35, 29.14], [-5.96, -5.43, 28.52], [-2.3, -11.63, 28.06], [-3.64, -9.25, 27.77]], "relaxed_positions_A": [[-4.76, -2.75, 7.39], [-1.06, -4.08, 7.99], [0.32, -1.86, 7.6], [0.02, -11.04, 9.0], [-0.17, -2.9, 8.78], [-1.51, -2.47, 9.89], [0.56, -4.13, 9.92], [-1.46, -5.79, 9.95], [-3.9, -6.66, 9.81], [-4.33, -4.22, 9.8], [0.88, -1.7, 9.98], [2.44, -9.65, 10.96], [-4.87, -5.57, 10.93], [-0.95, -4.41, 12.0], [-2.9, -2.76, 11.97], [-0.93, -1.12, 12.01], [-5.74, -4.39, 11.98], [-5.27, -6.93, 12.01], [-3.38, -5.26, 11.94], [-2.41, -4.15, 13.02], [-7.18, -4.15, 13.05], [0.96, -3.88, 14.08], [0.48, -1.38, 14.08], [-1.44, -3.04, 14.08], [-3.84, -3.88, 14.08], [-1.91, -5.54, 14.08], [-3.84, -7.19, 14.08], [0.0, -2.77, 15.12], [-4.8, -2.77, 15.12], [-0.96, -1.66, 16.16], [-0.48, -4.15, 16.16], [1.44, -2.5, 16.16], [-3.35, -5.81, 16.16], [-5.28, -4.15, 16.16], [-3.35, -2.5, 16.16], [-2.4, -1.38, 17.2], [-4.8, -5.54, 17.2], [-6.24, -5.26, 18.24], [-4.31, -6.92, 18.24], [0.96, -4.43, 18.24], [-1.44, -5.26, 18.24], [-1.91, -2.77, 18.24], [-3.84, -4.43, 18.24], [0.0, 0.0, 19.28], [-2.4, -4.15, 19.28], [1.44, -3.04, 20.32], [-0.48, -1.38, 20.32], [-5.75, -3.88, 20.32], [-3.35, -3.04, 20.32], [-2.88, -5.54, 20.32], [-0.96, -3.88, 20.32], [0.02, -2.76, 21.34], [-0.01, -11.09, 21.37], [-3.86, -6.61, 22.48], [-4.34, -4.17, 22.42], [0.95, -1.68, 22.44], [-1.36, -2.49, 22.46], [0.54, -4.16, 22.33], [-1.44, -5.77, 22.38], [-4.9, -5.5, 23.56], [-2.4, -1.38, 23.38], [-5.74, -4.42, 24.57], [-5.33, -6.91, 24.74], [-3.38, -5.33, 24.59], [-0.91, -4.3, 24.34], [-2.91, -2.81, 24.37], [-1.3, -0.93, 24.8], [2.3, -4.27, 25.57], [-2.34, -4.18, 25.32], [-1.74, -5.38, 26.49], [0.56, -4.45, 26.37], [-2.64, -3.24, 26.75], [-2.36, -6.9, 7.39], [1.33, -8.23, 7.99], [2.72, -6.01, 7.6], [-2.38, -6.89, 9.0], [2.22, -7.05, 8.78], [0.88, -6.62, 9.89], [2.95, -8.28, 9.92], [0.94, -9.94, 9.95], [-1.5, -10.81, 9.81], [-1.94, -8.37, 9.8], [3.28, -5.86, 9.98], [0.04, -5.49, 10.96], [-2.48, -9.72, 10.93], [1.45, -8.56, 12.0], [-0.5, -6.91, 11.97], [1.46, -5.27, 12.01], [-3.34, -8.54, 11.98], [-2.88, -11.08, 12.01], [-0.98, -9.41, 11.94], [-0.01, -8.3, 13.02], [-4.79, -8.31, 13.05], [3.35, -8.03, 14.08], [2.88, -5.54, 14.08], [0.96, -7.19, 14.08], [-1.44, -8.03, 14.08], [0.48, -9.69, 14.08], [-1.44, -11.35, 14.08], [2.4, -6.92, 15.12], [-2.4, -6.92, 15.12], [1.44, -5.81, 16.16], [1.91, -8.31, 16.16], [3.84, -6.65, 16.16], [-0.96, -9.96, 16.16], [-2.88, -8.31, 16.16], [-0.96, -6.65, 16.16], [0.0, -5.54, 17.2], [-2.4, -9.69, 17.2], [-3.84, -9.42, 18.24], [-1.91, -11.07, 18.24], [3.35, -8.58, 18.24], [0.96, -9.42, 18.24], [0.48, -6.92, 18.24], [-1.44, -8.58, 18.24], [2.4, -4.15, 19.28], [0.0, -8.31, 19.28], [3.84, -7.19, 20.32], [1.91, -5.54, 20.32], [-3.35, -8.03, 20.32], [-0.96, -7.19, 20.32], [-0.48, -9.69, 20.32], [1.44, -8.03, 20.32], [2.43, -6.92, 21.36], [-2.43, -6.91, 21.38], [-1.36, -10.7, 22.53], [-1.9, -8.25, 22.44], [3.39, -5.8, 22.4], [0.95, -6.68, 22.34], [2.97, -8.3, 22.4], [1.07, -10.01, 22.24], [-2.4, -9.59, 23.53], [0.04, -5.52, 23.34], [-3.43, -8.45, 24.48], [-2.99, -10.94, 24.58], [-1.13, -9.17, 24.75], [1.16, -8.65, 24.06], [-0.43, -6.8, 24.48], [1.53, -5.3, 24.32], [3.7, -7.81, 25.93], [0.23, -8.18, 25.45], [0.64, -9.5, 26.46], [1.95, -7.39, 25.87], [-0.28, -7.2, 26.87], [-3.04, -6.92, 40.72], [-4.31, -4.71, 40.47], [-0.78, -10.82, 40.0], [-3.16, -2.55, 39.63], [0.42, -8.74, 39.4], [-1.98, -4.59, 39.77], [-0.82, -6.6, 39.38], [1.59, -6.62, 38.77], [0.31, -4.41, 38.32], [-0.92, -2.28, 38.1], [1.17, -10.04, 37.39], [-0.14, -7.78, 37.17], [-1.44, -5.52, 36.92], [1.02, -5.64, 36.22], [-0.21, -3.51, 36.04], [2.19, -7.66, 36.15], [-1.44, -1.37, 35.89], [-2.59, -3.53, 35.28], [0.91, -9.6, 34.98], [-0.36, -7.38, 34.78], [0.54, -4.81, 33.99], [-4.33, -4.67, 33.79], [-0.83, -10.73, 33.49], [-3.18, -2.5, 32.86], [0.37, -8.66, 32.71], [-2.02, -4.52, 32.65], [-0.85, -6.56, 32.51], [1.6, -6.67, 31.84], [0.28, -4.36, 31.62], [-0.99, -2.13, 31.38], [1.08, -9.94, 30.69], [-0.15, -7.77, 30.25], [-1.45, -5.55, 30.1], [1.03, -5.56, 29.53], [-0.27, -3.47, 29.32], [2.2, -7.55, 29.16], [-1.46, -1.33, 29.16], [-2.67, -3.43, 28.61], [0.87, -9.53, 28.44], [-0.26, -5.52, 27.55], [0.56, -4.84, 40.72], [-0.71, -2.63, 40.47], [2.82, -8.75, 40.0], [-6.76, -4.62, 39.63], [-3.18, -10.82, 39.4], [-5.58, -6.67, 39.77], [-4.42, -8.67, 39.38], [-2.0, -8.7, 38.77], [-3.28, -6.48, 38.32], [-4.52, -4.35, 38.1], [-2.43, -12.12, 37.39], [-3.74, -9.85, 37.17], [-5.04, -7.6, 36.92], [-2.57, -7.71, 36.22], [-3.8, -5.59, 36.04], [-1.4, -9.74, 36.15], [-5.04, -3.45, 35.89], [-6.18, -5.61, 35.28], [-2.69, -11.67, 34.98], [-3.96, -9.45, 34.78], [-3.06, -6.89, 33.99], [-0.73, -2.6, 33.79], [2.77, -8.66, 33.49], [-6.79, -4.57, 32.84], [-3.22, -10.75, 32.68], [-5.62, -6.6, 32.67], [-4.44, -8.63, 32.52], [-1.96, -8.74, 31.83], [-3.32, -6.43, 31.63], [-4.62, -4.21, 31.4], [-2.5, -12.0, 30.6], [-3.75, -9.84, 30.36], [-5.06, -7.56, 30.06], [-2.65, -7.66, 29.53], [-3.85, -5.5, 29.35], [-1.5, -9.68, 29.14], [-5.09, -3.41, 29.19], [-6.26, -5.49, 28.65], [-2.71, -11.64, 28.14], [-3.94, -9.28, 27.88]], "largest_force_eV_per_A": 0.099}, "notes_on_the_results": {"warnings": ["AlF₃'s bare levels, and so the dipole, are those of its partly filled plane, and may be far from a real surface's. So may the line-up, where the crystals hardly bond.", "The joined cell has rearranged, moving an atom of F in AlF₃ by 1.7 Å and an atom of Al in CuAl by 1.9 Å, and another search could end elsewhere.", "The crystals have begun to react or mix, and the values include that. These atoms have lost at least half of their shortest bonds to their own crystal, and are bonded to the other: 1 Al of CuAl (from Cu to F).", "Alone, the slab of AlF₃ has rearranged, moving an atom of F by 1.6 Å. Its bare levels are that slab's, and the work is measured against it."]}, "run_times": ["structure search with the learned potential PET-MAD and D3 (224 atoms): 1,364 s on 16 vCPUs (AMD EPYC).", "r²SCAN+rVV10 potentials and edges of a bulk crystal in our DFT code (8 atoms): 9 s on 16 vCPUs (AMD EPYC).", "HSE06 band edges of a bulk crystal in our DFT code (8 atoms): 10 s on 16 vCPUs (Intel Xeon).", "r²SCAN+rVV10 relaxation of a slab in our DFT code, 9 runs (80 to 224 atoms): 88 to 1,609 s each on 16 vCPUs (AMD EPYC).", "r²SCAN+rVV10 single point of a slab in our DFT code, 3 runs (224 atoms): 184 to 257 s each on 60 vCPUs (AMD EPYC).", "r²SCAN+rVV10 single point of a slab in our DFT code, 4 runs (80 to 144 atoms): 63 to 345 s each on 16 vCPUs (AMD EPYC, Intel Xeon)."]}